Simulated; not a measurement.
{"formula": "Nb5Pd4Si4", "space_group": "I4/m", "property": "Bader charges", "method": {"name": "r²SCAN, with Bader's analysis of the density", "program": "our DFT code", "known_error": "In our tests on over 100 crystals, our DFT code's and VASP's mean charges of an element differed by 0.01 e in the median, and by about 0.3 e at most, in perchlorates, where our DFT code's match a calculation with all the electrons."}, "notes": ["Sites are numbered by element in the order of the structure's list, and are given only where an element's atoms differ by 0.05 e or more.", "A Bader charge is not an oxidation state: in a salt it's usually smaller, and in an alloy it also counts how the atoms share the space.", "Our own script averages the atoms' charges, and gives any maximum of the density on a bond between two like atoms of a non-metal or metalloid to those atoms.", "Electrons between the atoms, as in an electride, count as an atom's unless the density has a maximum there."], "structure": {"cell": {"a": 10.492, "c": 3.647}, "sites": [["Nb", "2a", 0, 0, 0], ["Nb", "8h", 0.3075, 0.3753, 0], ["Pd", "8h", 0.1137, 0.5895, 0], ["Si", "8h", 0.0598, 0.2463, 0]], "relaxed_in": "r²SCAN", "starting_structure": "a guess, made by putting other elements into another crystal's structure, and relaxing or resizing it with learned potentials"}, "values": {"mean_charges_e": {"Nb": 0.98, "Pd": -0.82, "Si": -0.41}, "charges_of_unlike_sites_e": {"Nb1": 0.7, "Nb2": 1.05}, "mean_basin_volumes_Å3": {"Nb": 15.0, "Pd": 16.9, "Si": 14.5}}, "ground_state": {"method": "r²SCAN", "program": "our DFT code", "energy_above_hull_meV_per_atom": 20, "magnetic_order": "none"}, "run_times": {"this_property": ["Our DFT code, r²SCAN single point with Bader charges (13 atoms, 648 k-points): 18 s on 16 vCPUs (AMD EPYC)."]}}